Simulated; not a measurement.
{"material": "F-43m Li₂AgSb(110) on F-43m GaN(110)", "family": "junctions of semiconductors and insulators", "design": {"substrate": "GaN F-43m", "film": "Li2AgSb", "fit": 1}, "method": "One abrupt interface between two stoichiometric slabs in vacuum, at 0 K, with the film strained to the substrate. Indices are on the axes of each space group's standard setting. Each crystal was relaxed beforehand in r²SCAN+rVV10 in VASP. The learned potential PET-MAD ranked its faces and endings, and with D3 chose the arrangement, and but for magnetic metals and some other magnets set the film's thinning and inner displacements and each slab's far face, which DFT holds as they are. r²SCAN+rVV10 in our DFT code (PAW, 480 eV, dipole correction) relaxed up to 6 Å on each side of the interface, and the same atoms of each slab alone, for up to three pairs of endings. The values are those of the pair with the highest work of separation less the cost of its two cuts, which is the potential's less what the bare slabs gain in DFT. Band edges are those of the unstrained bulk crystals in HSE06, plus any spin–orbit shift from r²SCAN in VASP, lined up by the atoms' potentials in each slab's middle, and followed to the interface along any field there.", "check_against_measurements": {"summary": "The valence offsets were compared with published measurements on 103 pairs, whatever face was measured, and the conduction offsets on 40, many of them derived from measured gaps. They were 0.91 and 0.93 eV off (root mean square). Half of the valence offsets were within 0.38 eV, but 19 missed by over 1 eV, and the worst by 3.9 eV. Sorted afterwards, those with a face that is said to be made neutral by a partly filled plane, or with a warning of a field, did no better than predicting no change, and those with a gap of over 6 eV were about 1.2 eV off. The work and the dipole are unchecked. About a fifth of the library was added after this comparison: most of its magnets, ordered alloys and semimetals, every crystal of over 24 atoms, and those with Pr, Nd or a noble gas.", "properties": {"valence offset": {"bar": "missed, with a mean error in a change of 0.92 eV, against a bar of 0.35 and 1.76 for predicting no change", "least_change_taken_as_resolved": "0.95 eV"}, "conduction offset": {"bar": "missed, with a mean error in a change of 0.70 eV, against a bar of 0.35 and 1.42 for predicting no change", "least_change_taken_as_resolved": "0.95 eV"}}}, "known_limit": "Our DFT code often warns that a k-mesh, which is shifted off Γ, lacks the crystal's symmetry. For 107 bulk crystals with that warning, the HSE06 gaps were within 0.1 eV of VASP's. Its effect on the slabs is untested.", "warnings": ["Nothing tests how far the two crystals would react in time, or whether this interface could be grown. Other faces, endings or oxygen contents can give very different values."], "substrate": {"formula": "GaN", "space_group": "F-43m", "lattice_lengths_A": [4.497, 4.497, 4.497], "face": "(110)", "cells_in_the_ending": 1, "outer_planes_before_relaxing": "GaN, GaN at 1.6 Å", "on_the_relaxed_bare_face": "each element's outermost atom lies at a depth of 0.0 Å for N and 0.2 Å for Ga", "hse06_gap_eV": 3.0, "r2scan_rvv10_gap_without_spin_orbit_coupling_eV": 2.14, "spin_orbit_coupling_included": true, "bare_ionisation_energy_eV": 6.66, "bare_electron_affinity_eV": 3.66}, "film": {"formula": "Li2AgSb", "space_group": "F-43m", "lattice_lengths_A": [6.583, 6.583, 6.583], "face": "(110)", "cells_in_the_ending": 1, "outer_planes_before_relaxing": "Li₂AgSb, Li₂AgSb at 2.3 Å", "on_the_relaxed_bare_face": "each element's outermost atom lies at a depth of 0.0 Å for Sb, 0.2 Å for Li and 0.5 Å for Ag", "note": "The lattice lengths are the unstrained crystal's, and the bare levels the strained film's.", "hse06_gap_eV": 0.67, "r2scan_rvv10_gap_without_spin_orbit_coupling_eV": 0.7, "spin_orbit_coupling_included": true, "bare_ionisation_energy_eV": 3.9, "bare_electron_affinity_eV": 3.24}, "fit": "1 cell of Li₂AgSb(110) on 2 of GaN(110), with [1-10] along [001], in 28.6 Å² and 88 atoms; the film is strained by −3.4% and −3.4% in the plane and +2.0% along its normal", "values": {"valence_offset_eV": 2.58, "conduction_offset_eV": 0.25, "work_of_separation_J_per_m2": 1.3, "shortest_distance_across_A": 1.91, "interface_dipole_eV": -0.18, "alignment": "staggered (type II), with the lower conduction edge in GaN and the higher valence edge in Li₂AgSb"}, "standard_errors": {}, "definitions": {"valence_offset_eV": "The film's valence edge less the substrate's.", "conduction_offset_eV": "The film's conduction edge less the substrate's.", "work_of_separation_J_per_m2": "The energy to part the interface into two relaxed slabs, with the film still strained.", "shortest_distance_across_A": "The shortest distance between an atom of the substrate and one of the film.", "interface_dipole_eV": "How far joining raises the film's levels against the substrate's, from where a common vacuum level puts them."}, "search": ["the learned potential PET-MAD, with D3's dispersion, relaxed 32 placings, and has a work of separation of 1.41 J/m² for this one", "GaN ends, before relaxing and in one cell of its face, in GaN, GaN at 1.6 Å", "Li₂AgSb ends, before relaxing and in one cell of its face, in Li₂AgSb, Li₂AgSb at 2.3 Å"], "other_endings": [], "bonding": "shortest distance across 1.91 Å (Li–N, the film's atom first); contacts within 1.17 times their covalent radii and 0.7 Å of both atoms' shortest: Li–N 3.5 per nm² at 1.91 Å, Ag–N 3.5 per nm² at 2.34 Å, Sb–Ga 3.5 per nm² at 2.71 Å", "structure": {"cell_A": [[0.0, 4.497, 0.0], [-6.359, 0.0, 0.0], [0.0, 0.0, 56.0]], "symbols": "Ga N Ga N Ga N Ga N Ga N Ga N Ga N Ga N Ga N Ga N Ga N Ga N Ga N Ga N Ga N Ga N Ga N Ga N Ga N Ga N Ga N Ga N Ga N Ga N Li Li Ag Sb Li Li Ag Sb Li Li Ag Sb Li Li Ag Sb Li Li Ag Sb Li Li Ag Sb Li Li Ag Sb Li Li Ag Sb Li Li Ag Sb Li Li Ag Sb", "substrate_atoms": 48, "positions_from_the_learned_potential_A": [[-1.59, 2.47, 7.52], [-6.36, 3.36, 7.29], [-3.18, 0.02, 8.85], [-1.59, 1.12, 8.89], [-1.59, 2.26, 10.5], [-3.18, 3.38, 10.48], [-3.18, 0.0, 12.07], [-1.59, 1.12, 12.07], [-1.59, 2.25, 13.66], [-3.18, 3.37, 13.66], [-0.0, 0.0, 15.25], [-1.59, 1.12, 15.25], [-1.59, 2.25, 16.84], [-0.0, 3.37, 16.84], [-3.18, 0.0, 18.43], [-1.59, 1.12, 18.43], [-1.6, 2.25, 20.01], [-3.18, 3.37, 20.03], [-3.18, 0.01, 21.6], [-1.59, 1.13, 21.61], [-1.61, 2.26, 23.21], [-3.18, 3.38, 23.22], [-3.19, 0.05, 24.76], [-1.59, 1.1, 24.78], [-4.77, 2.47, 7.52], [-3.18, 3.36, 7.29], [-6.36, 0.02, 8.85], [-4.77, 1.12, 8.89], [-4.77, 2.26, 10.5], [-6.36, 3.38, 10.48], [0.0, 0.0, 12.07], [-4.77, 1.12, 12.07], [-4.77, 2.25, 13.66], [0.0, 3.37, 13.66], [-3.18, 0.0, 15.25], [-4.77, 1.12, 15.25], [-4.77, 2.25, 16.84], [-3.18, 3.37, 16.84], [0.0, 0.0, 18.43], [-4.77, 1.12, 18.43], [-4.76, 2.25, 20.0], [-0.0, 3.36, 20.01], [-0.0, 0.01, 21.55], [-4.77, 1.13, 21.6], [-4.75, 2.26, 23.19], [-0.0, 3.35, 23.16], [-0.0, 0.19, 24.49], [-4.78, 1.12, 24.74], [-1.47, 3.74, 48.58], [-3.31, 1.49, 48.36], [-4.96, 3.74, 48.28], [-0.08, 1.49, 48.71], [-4.91, 1.49, 46.21], [-0.1, 3.74, 46.08], [-1.51, 1.49, 46.22], [-3.18, 3.74, 46.19], [-1.61, 3.74, 43.82], [-3.19, 1.49, 43.82], [-4.76, 3.74, 43.82], [-0.03, 1.49, 43.81], [-4.79, 1.49, 41.44], [-0.01, 3.74, 41.44], [-1.58, 1.49, 41.44], [-3.21, 3.74, 41.44], [-1.61, 3.74, 39.07], [-3.19, 1.49, 39.07], [-4.76, 3.74, 39.07], [-0.03, 1.49, 39.07], [-4.79, 1.49, 36.7], [-0.01, 3.74, 36.7], [-1.58, 1.49, 36.7], [-3.21, 3.74, 36.69], [-1.61, 3.74, 34.32], [-3.19, 1.49, 34.32], [-4.76, 3.74, 34.32], [-0.03, 1.49, 34.32], [-4.79, 1.49, 31.95], [-0.01, 3.74, 31.95], [-1.58, 1.49, 31.95], [-3.21, 3.74, 31.95], [-1.68, 3.76, 29.69], [-3.29, 1.51, 29.24], [-4.79, 3.76, 29.72], [-0.06, 1.51, 29.51], [-4.67, 1.64, 26.56], [-6.36, 3.81, 27.61], [-1.5, 1.59, 27.07], [-3.21, 3.77, 27.36]], "relaxed_positions_A": [[-1.59, 2.47, 7.52], [-6.36, 3.36, 7.29], [-3.18, 0.02, 8.85], [-1.59, 1.12, 8.89], [-1.59, 2.26, 10.5], [-3.18, 3.38, 10.48], [-3.18, 0.0, 12.07], [-1.59, 1.12, 12.07], [-1.59, 2.25, 13.66], [-3.18, 3.37, 13.66], [0.0, 0.0, 15.25], [-1.59, 1.12, 15.25], [-1.59, 2.25, 16.84], [0.0, 3.37, 16.84], [-3.18, 0.0, 18.43], [-1.59, 1.12, 18.43], [-1.59, 2.25, 20.02], [-3.18, 3.38, 20.02], [-3.17, 0.01, 21.61], [-1.59, 1.13, 21.61], [-1.6, 2.26, 23.23], [-3.17, 3.37, 23.22], [-3.18, 0.05, 24.78], [-1.57, 1.1, 24.78], [-4.77, 2.47, 7.52], [-3.18, 3.36, 7.29], [-6.36, 0.02, 8.85], [-4.77, 1.12, 8.89], [-4.77, 2.26, 10.5], [-6.36, 3.38, 10.48], [0.0, 0.0, 12.07], [-4.77, 1.12, 12.07], [-4.77, 2.25, 13.66], [0.0, 3.37, 13.66], [-3.18, 0.0, 15.25], [-4.77, 1.12, 15.25], [-4.77, 2.25, 16.84], [-3.18, 3.37, 16.84], [0.0, 0.0, 18.43], [-4.77, 1.12, 18.43], [-4.76, 2.25, 20.01], [0.0, 3.37, 20.01], [0.0, 0.01, 21.56], [-4.76, 1.13, 21.59], [-4.74, 2.26, 23.2], [0.01, 3.35, 23.16], [0.02, 0.17, 24.51], [-4.76, 1.12, 24.73], [-1.48, 3.75, 48.63], [-3.32, 1.51, 48.41], [-4.97, 3.75, 48.33], [-0.09, 1.51, 48.76], [-4.92, 1.5, 46.26], [-0.11, 3.75, 46.13], [-1.52, 1.5, 46.27], [-3.19, 3.75, 46.25], [-1.63, 3.75, 43.87], [-3.2, 1.5, 43.87], [-4.77, 3.75, 43.87], [-0.05, 1.5, 43.87], [-4.81, 1.5, 41.5], [-0.03, 3.75, 41.5], [-1.59, 1.5, 41.5], [-3.23, 3.75, 41.5], [-1.63, 3.75, 39.12], [-3.2, 1.5, 39.12], [-4.77, 3.75, 39.12], [-0.05, 1.5, 39.12], [-4.81, 1.5, 36.75], [-0.03, 3.75, 36.75], [-1.59, 1.5, 36.75], [-3.23, 3.75, 36.75], [-1.63, 3.75, 34.38], [-3.2, 1.5, 34.38], [-4.77, 3.75, 34.38], [-0.05, 1.5, 34.38], [-4.81, 1.5, 32.0], [-0.03, 3.75, 32.0], [-1.59, 1.5, 32.0], [-3.23, 3.75, 32.0], [-1.71, 3.77, 29.72], [-3.33, 1.51, 29.24], [-4.81, 3.77, 29.79], [-0.07, 1.52, 29.53], [-4.71, 1.59, 26.58], [-6.35, 3.78, 27.65], [-1.52, 1.57, 27.07], [-3.27, 3.74, 27.36]], "largest_force_eV_per_A": 0.069}, "run_times": ["structure search with the learned potential PET-MAD and D3 (88 atoms): 208 s on 16 vCPUs (AMD EPYC).", "r²SCAN+rVV10 potentials and edges of a bulk crystal in our DFT code, 2 runs (2 to 4 atoms): 6 s each on 16 vCPUs (AMD EPYC).", "HSE06 band edges of a bulk crystal in our DFT code, 2 runs (2 to 4 atoms): 4 to 9 s each on 16 vCPUs (AMD EPYC).", "r²SCAN+rVV10 relaxation of a slab in our DFT code, 3 runs (40 to 88 atoms): 39 to 179 s each on 16 vCPUs (AMD EPYC).", "r²SCAN+rVV10 single point of a slab in our DFT code, 3 runs (40 to 88 atoms): 17 to 72 s each on 16 vCPUs (AMD EPYC)."]}